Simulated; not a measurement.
{"series": "Diffusion of Bi along grain boundaries of Cu (fcc)", "what_changes": "the boundary", "about": "These values are gathered from the members' own records, and the series may have further members that aren't given here. A pair of members is compared in the methods that have both. The methods disagree on it if two put it in opposite orders, each by more than any stated margin, and it's otherwise too close to tell if one is within that margin. Signs are counted likewise. A percentage is null where the mean size is within the margin. Agreement between methods doesn't show that they're right.", "quantities": [{"quantity": "activation energy in the easiest direction, in eV", "methods_and_checks": ["r²SCAN forms and saddles in the DFT code, from a learned potential's search, with the other methods as single points on those structures, scaled to their own lattices. They're at 0 K, with one defect in a small periodic cell. Each activation energy counts from the lowest state in its own cell, so a boundary that binds the mover can have a higher one than the crystal and still carry more. H, B, C, N and O were made to travel only as interstitials. This sort missed its lab check, of activation energies in metals. Differences between guests in one metal were off by 0.41 eV, or 148% of their measured size. Differences between metals' self-diffusion were off by 0.50 eV, or 54% of their measured size. Most guests' measurements are of the triple product, which includes segregation, and were compared with the route's top over the guest in the perfect crystal. The median of three of our higher-energy boundaries stood for a polycrystal. Each was taken in its easiest direction, though a real polycrystal needs the harder ones too."], "members": [{"member": "Σ3 (111)[1-10] symmetric tilt boundary", "r²SCAN": 1.41, "PBEsol": 1.51, "RPBE": 1.21}, {"member": "Σ11 (113)[1-10] symmetric tilt boundary", "note": "For Bi in place of Cu, with one Cu vacancy, at the boundary: in this narrow cell it can travel through its periodic image, by a closed row of displaced atoms or by leaving a part of itself behind, which is no lone defect's route. Such forms, and the hops whose proposed paths do so, were set aside. ", "r²SCAN": 1.26, "PBEsol": 1.35, "RPBE": 1.09}, {"member": "Σ3 (112)[1-10] symmetric tilt boundary", "r²SCAN": 0.95, "PBEsol": 1.07, "RPBE": 0.82}, {"member": "Σ5 (001) twist boundary", "note": "For Bi in place of Cu, with one Cu vacancy, at the boundary: its highest hop along [-130] moves 4 atoms at once, by 6.9 Å in all, in a cell only 8.0 Å wide, so its barrier may depend on that width. ", "r²SCAN": 0.86, "PBEsol": 0.93, "RPBE": 0.78}, {"member": "Σ13 (320)[001] symmetric tilt boundary", "r²SCAN": 1.31, "PBEsol": 1.38, "RPBE": 1.12}, {"member": "Σ9 (221)[1-10] symmetric tilt boundary", "note": "For Bi as an interstitial, or on a site beside an interstitial Cu atom, at the boundary: in this narrow cell it can travel through its periodic image, by a closed row of displaced atoms or by leaving a part of itself behind, which is no lone defect's route. Such forms, and the hops whose proposed paths do so, were set aside. For Bi as an interstitial, or on a site beside an interstitial Cu atom, at the boundary: in its lowest form the two sides have sheared by 0.5 Å, which one defect couldn't do to a wide boundary, so its energy depends on the cell's coverage.", "r²SCAN": 1.11, "PBEsol": 1.09, "RPBE": 0.95}, {"member": "Σ5 (310)[001] symmetric tilt boundary", "note": "This cell has three times the area of our usual one for this boundary, in which a defect can join its own image, so other movers' values in that one aren't strictly comparable.", "r²SCAN": 1.84, "PBEsol": 1.92, "RPBE": 1.64}, {"member": "Σ17 (410)[001] symmetric tilt boundary", "note": "For Bi as an interstitial, or on a site beside an interstitial Cu atom, at the boundary: in this narrow cell it can travel through its periodic image, by a closed row of displaced atoms or by leaving a part of itself behind, which is no lone defect's route. Such forms, and the hops whose proposed paths do so, were set aside. ", "r²SCAN": 1.42, "PBEsol": 1.46, "RPBE": 1.25}, {"member": "Σ5 (210)[001] symmetric tilt boundary", "r²SCAN": 1.51, "PBEsol": 1.63, "RPBE": 1.33}], "agreement": {"margin": 0.05, "all methods": {"on_each_member's_sign": {"agree": 9, "disagree": 0}, "on_each_pair's_order": {"agree": 32, "disagree": 0, "too_close_to_tell": 4}}, "PBEsol against r²SCAN": {"on_each_member's_sign": {"agree": 9, "disagree": 0}, "on_each_pair's_order": {"agree": 33, "disagree": 0, "too_close_to_tell": 3}, "mean_difference": 0.0744, "mean_absolute_difference_as_percent_of_the_mean_size": 6.1, "mean_absolute_difference_in_changes_between_members_as_percent_of_their_mean_size": 13.8}, "RPBE against r²SCAN": {"on_each_member's_sign": {"agree": 9, "disagree": 0}, "on_each_pair's_order": {"agree": 33, "disagree": 0, "too_close_to_tell": 3}, "mean_difference": -0.164, "mean_absolute_difference_as_percent_of_the_mean_size": 12.7, "mean_absolute_difference_in_changes_between_members_as_percent_of_their_mean_size": 11.9}}}, {"quantity": "segregation energy of the lowest state, in eV (negative where it's bound)", "methods_and_checks": ["r²SCAN forms and saddles in the DFT code, from a learned potential's search, with the other methods as single points on those structures, scaled to their own lattices. They're at 0 K, with one defect in a small periodic cell. Each activation energy counts from the lowest state in its own cell, so a boundary that binds the mover can have a higher one than the crystal and still carry more. H, B, C, N and O were made to travel only as interstitials. This sort missed its lab check, of activation energies in metals. Differences between guests in one metal were off by 0.41 eV, or 148% of their measured size. Differences between metals' self-diffusion were off by 0.50 eV, or 54% of their measured size. Most guests' measurements are of the triple product, which includes segregation, and were compared with the route's top over the guest in the perfect crystal. The median of three of our higher-energy boundaries stood for a polycrystal. Each was taken in its easiest direction, though a real polycrystal needs the harder ones too."], "members": [{"member": "Σ3 (111)[1-10] symmetric tilt boundary", "r²SCAN": 0.03, "RPBE": 0.03}, {"member": "Σ11 (113)[1-10] symmetric tilt boundary", "note": "For Bi in place of Cu, with one Cu vacancy, at the boundary: in this narrow cell it can travel through its periodic image, by a closed row of displaced atoms or by leaving a part of itself behind, which is no lone defect's route. Such forms, and the hops whose proposed paths do so, were set aside. ", "r²SCAN": -0.59, "PBEsol": -0.6, "RPBE": -0.5}, {"member": "Σ3 (112)[1-10] symmetric tilt boundary", "r²SCAN": -0.66, "PBEsol": -0.66, "RPBE": -0.58}, {"member": "Σ5 (001) twist boundary", "note": "For Bi in place of Cu, with one Cu vacancy, at the boundary: its highest hop along [-130] moves 4 atoms at once, by 6.9 Å in all, in a cell only 8.0 Å wide, so its barrier may depend on that width. ", "r²SCAN": -1.27, "PBEsol": -1.31, "RPBE": -1.14}, {"member": "Σ13 (320)[001] symmetric tilt boundary", "r²SCAN": -1.47, "PBEsol": -1.47, "RPBE": -1.26}, {"member": "Σ9 (221)[1-10] symmetric tilt boundary", "note": "For Bi as an interstitial, or on a site beside an interstitial Cu atom, at the boundary: in this narrow cell it can travel through its periodic image, by a closed row of displaced atoms or by leaving a part of itself behind, which is no lone defect's route. Such forms, and the hops whose proposed paths do so, were set aside. For Bi as an interstitial, or on a site beside an interstitial Cu atom, at the boundary: in its lowest form the two sides have sheared by 0.5 Å, which one defect couldn't do to a wide boundary, so its energy depends on the cell's coverage.", "r²SCAN": -1.13, "PBEsol": -1.16, "RPBE": -0.99}, {"member": "Σ5 (310)[001] symmetric tilt boundary", "note": "This cell has three times the area of our usual one for this boundary, in which a defect can join its own image, so other movers' values in that one aren't strictly comparable.", "r²SCAN": -1.66, "PBEsol": -1.7, "RPBE": -1.45}, {"member": "Σ17 (410)[001] symmetric tilt boundary", "note": "For Bi as an interstitial, or on a site beside an interstitial Cu atom, at the boundary: in this narrow cell it can travel through its periodic image, by a closed row of displaced atoms or by leaving a part of itself behind, which is no lone defect's route. Such forms, and the hops whose proposed paths do so, were set aside. ", "r²SCAN": -1.74, "PBEsol": -1.79, "RPBE": -1.52}, {"member": "Σ5 (210)[001] symmetric tilt boundary", "r²SCAN": -1.81, "PBEsol": -1.86, "RPBE": -1.58}]}, {"quantity": "activation energy in the easiest direction less the perfect crystal's, in eV", "methods_and_checks": ["r²SCAN forms and saddles in the DFT code, from a learned potential's search, with the other methods as single points on those structures, scaled to their own lattices. They're at 0 K, with one defect in a small periodic cell. Each activation energy counts from the lowest state in its own cell, so a boundary that binds the mover can have a higher one than the crystal and still carry more. H, B, C, N and O were made to travel only as interstitials. This sort missed its lab check, of activation energies in metals. Differences between guests in one metal were off by 0.41 eV, or 148% of their measured size. Differences between metals' self-diffusion were off by 0.50 eV, or 54% of their measured size. Most guests' measurements are of the triple product, which includes segregation, and were compared with the route's top over the guest in the perfect crystal. The median of three of our higher-energy boundaries stood for a polycrystal. Each was taken in its easiest direction, though a real polycrystal needs the harder ones too."], "members": [{"member": "Σ3 (111)[1-10] symmetric tilt boundary", "r²SCAN": -0.05, "PBEsol": -0.05, "RPBE": -0.05}, {"member": "Σ11 (113)[1-10] symmetric tilt boundary", "note": "For Bi in place of Cu, with one Cu vacancy, at the boundary: in this narrow cell it can travel through its periodic image, by a closed row of displaced atoms or by leaving a part of itself behind, which is no lone defect's route. Such forms, and the hops whose proposed paths do so, were set aside. ", "r²SCAN": -0.2, "PBEsol": -0.21, "RPBE": -0.17}, {"member": "Σ3 (112)[1-10] symmetric tilt boundary", "r²SCAN": -0.51, "PBEsol": -0.49, "RPBE": -0.44}, {"member": "Σ5 (001) twist boundary", "note": "For Bi in place of Cu, with one Cu vacancy, at the boundary: its highest hop along [-130] moves 4 atoms at once, by 6.9 Å in all, in a cell only 8.0 Å wide, so its barrier may depend on that width. ", "r²SCAN": -0.6, "PBEsol": -0.63, "RPBE": -0.49}, {"member": "Σ13 (320)[001] symmetric tilt boundary", "r²SCAN": -0.15, "PBEsol": -0.19, "RPBE": -0.14}, {"member": "Σ9 (221)[1-10] symmetric tilt boundary", "note": "For Bi as an interstitial, or on a site beside an interstitial Cu atom, at the boundary: in this narrow cell it can travel through its periodic image, by a closed row of displaced atoms or by leaving a part of itself behind, which is no lone defect's route. Such forms, and the hops whose proposed paths do so, were set aside. For Bi as an interstitial, or on a site beside an interstitial Cu atom, at the boundary: in its lowest form the two sides have sheared by 0.5 Å, which one defect couldn't do to a wide boundary, so its energy depends on the cell's coverage.", "r²SCAN": -0.35, "PBEsol": -0.47, "RPBE": -0.32}, {"member": "Σ5 (310)[001] symmetric tilt boundary", "note": "This cell has three times the area of our usual one for this boundary, in which a defect can join its own image, so other movers' values in that one aren't strictly comparable.", "r²SCAN": 0.38, "PBEsol": 0.36, "RPBE": 0.38}, {"member": "Σ17 (410)[001] symmetric tilt boundary", "note": "For Bi as an interstitial, or on a site beside an interstitial Cu atom, at the boundary: in this narrow cell it can travel through its periodic image, by a closed row of displaced atoms or by leaving a part of itself behind, which is no lone defect's route. Such forms, and the hops whose proposed paths do so, were set aside. ", "r²SCAN": -0.04, "PBEsol": -0.1, "RPBE": -0.01}, {"member": "Σ5 (210)[001] symmetric tilt boundary", "r²SCAN": 0.05, "PBEsol": 0.07, "RPBE": 0.06}], "agreement": {"margin": 0.05, "all methods": {"on_each_member's_sign": {"agree": 6, "disagree": 0, "too_close_to_tell": 3}, "on_each_pair's_order": {"agree": 32, "disagree": 0, "too_close_to_tell": 4}}, "PBEsol against r²SCAN": {"on_each_member's_sign": {"agree": 6, "disagree": 0, "too_close_to_tell": 3}, "on_each_pair's_order": {"agree": 33, "disagree": 0, "too_close_to_tell": 3}, "mean_difference": -0.0267, "mean_absolute_difference_as_percent_of_the_mean_size": 13.7, "mean_absolute_difference_in_changes_between_members_as_percent_of_their_mean_size": 14.1}, "RPBE against r²SCAN": {"on_each_member's_sign": {"agree": 6, "disagree": 0, "too_close_to_tell": 3}, "on_each_pair's_order": {"agree": 33, "disagree": 0, "too_close_to_tell": 3}, "mean_difference": 0.0322, "mean_absolute_difference_as_percent_of_the_mean_size": 12.4, "mean_absolute_difference_in_changes_between_members_as_percent_of_their_mean_size": 11.1}}}, {"quantity": "activation energy of that mover's dilute flux in the easiest direction less the perfect crystal's, in eV (with the segregation energy counted)", "methods_and_checks": ["r²SCAN forms and saddles in the DFT code, from a learned potential's search, with the other methods as single points on those structures, scaled to their own lattices. They're at 0 K, with one defect in a small periodic cell. Each activation energy counts from the lowest state in its own cell, so a boundary that binds the mover can have a higher one than the crystal and still carry more. H, B, C, N and O were made to travel only as interstitials. This sort missed its lab check, of activation energies in metals. Differences between guests in one metal were off by 0.41 eV, or 148% of their measured size. Differences between metals' self-diffusion were off by 0.50 eV, or 54% of their measured size. Most guests' measurements are of the triple product, which includes segregation, and were compared with the route's top over the guest in the perfect crystal. The median of three of our higher-energy boundaries stood for a polycrystal. Each was taken in its easiest direction, though a real polycrystal needs the harder ones too."], "members": [{"member": "Σ3 (111)[1-10] symmetric tilt boundary"}, {"member": "Σ11 (113)[1-10] symmetric tilt boundary", "note": "For Bi in place of Cu, with one Cu vacancy, at the boundary: in this narrow cell it can travel through its periodic image, by a closed row of displaced atoms or by leaving a part of itself behind, which is no lone defect's route. Such forms, and the hops whose proposed paths do so, were set aside. ", "r²SCAN": -0.79, "PBEsol": -0.81, "RPBE": -0.67}, {"member": "Σ3 (112)[1-10] symmetric tilt boundary", "r²SCAN": -1.18, "PBEsol": -1.16, "RPBE": -1.02}, {"member": "Σ5 (001) twist boundary", "note": "For Bi in place of Cu, with one Cu vacancy, at the boundary: its highest hop along [-130] moves 4 atoms at once, by 6.9 Å in all, in a cell only 8.0 Å wide, so its barrier may depend on that width. ", "r²SCAN": -1.87, "PBEsol": -1.94, "RPBE": -1.63}, {"member": "Σ13 (320)[001] symmetric tilt boundary", "r²SCAN": -1.62, "PBEsol": -1.66, "RPBE": -1.4}, {"member": "Σ9 (221)[1-10] symmetric tilt boundary", "note": "For Bi as an interstitial, or on a site beside an interstitial Cu atom, at the boundary: in this narrow cell it can travel through its periodic image, by a closed row of displaced atoms or by leaving a part of itself behind, which is no lone defect's route. Such forms, and the hops whose proposed paths do so, were set aside. For Bi as an interstitial, or on a site beside an interstitial Cu atom, at the boundary: in its lowest form the two sides have sheared by 0.5 Å, which one defect couldn't do to a wide boundary, so its energy depends on the cell's coverage.", "r²SCAN": -1.47, "PBEsol": -1.63, "RPBE": -1.3}, {"member": "Σ5 (310)[001] symmetric tilt boundary", "note": "This cell has three times the area of our usual one for this boundary, in which a defect can join its own image, so other movers' values in that one aren't strictly comparable.", "r²SCAN": -1.29, "PBEsol": -1.35, "RPBE": -1.08}, {"member": "Σ17 (410)[001] symmetric tilt boundary", "note": "For Bi as an interstitial, or on a site beside an interstitial Cu atom, at the boundary: in this narrow cell it can travel through its periodic image, by a closed row of displaced atoms or by leaving a part of itself behind, which is no lone defect's route. Such forms, and the hops whose proposed paths do so, were set aside. ", "r²SCAN": -1.78, "PBEsol": -1.88, "RPBE": -1.54}, {"member": "Σ5 (210)[001] symmetric tilt boundary", "r²SCAN": -1.76, "PBEsol": -1.79, "RPBE": -1.52}]}]}